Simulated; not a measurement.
{"formula": "BaCa6V4O17", "space_group": "R-3m", "property": "elastic stiffness", "method": {"name": "r²SCAN, from the stresses under strains of about 1% with the atoms relaxed, at 0 K", "program": "dft", "known_error": "In our tests of r²SCAN on semiconductors and insulators without moments, the bulk modulus was typically 6% from the measured one (167 crystals), and the shear modulus 4%, mostly too high (57)."}, "notes": ["The constants are the independent ones, in Voigt's notation, with x along a and y in the plane of a and b.", "The first three moduli are a polycrystal's, as Hill's means of Reuss's and Voigt's bounds, and they give the sound speeds and the Debye temperature. The hydrostatic bulk modulus is a single crystal's, in the limit of zero pressure. The minimum conductivity is Cahill's estimate of what vibrations alone would carry in the same solid fully disordered, at high temperature, and isn't the crystal's.", "An elastically stable crystal can still have unstable vibrations.", "The remaining notes are on the crystal's structure and ground state.", "In our tests on thirteen oxides of pentavalent V, the gap in r²SCAN was from 13% narrower than the measured one to 30% wider, and more often wider."], "structure": {"cell": {"a": 7.245, "c": 26.159}, "sites": [["Ba", "3a", 0, 0, 0], ["Ca", "18h", 0.1528, 0.8472, 0.4373], ["V", "6c", 0, 0, 0.1353], ["V", "6c", 0, 0, 0.3173], ["O", "3b", 0, 0, 0.5], ["O", "6c", 0, 0, 0.2009], ["O", "6c", 0, 0, 0.3842], ["O", "18h", 0.1256, 0.8744, 0.7074], ["O", "18h", 0.1287, 0.8713, 0.1159]], "relaxed_in": "r²SCAN", "starting_structure": "a guess, made by putting other elements into another crystal's structure, and relaxing or resizing it with learned potentials"}, "values": {"bulk_modulus_GPa": 90.3, "shear_modulus_GPa": 38.5, "young_modulus_GPa": 101, "poisson_ratio": 0.31, "elastically_stable": true, "elastic_constants_GPa": {"C11": 155, "C12": 80.0, "C13": 57.6, "C33": 124, "C44": 38.9, "C14": -5.5}, "density_g_per_cm3": 3.58, "hydrostatic_bulk_modulus_GPa": 89.1, "bulk_modulus_bounds_GPa": [89.1, 91.6], "shear_modulus_bounds_GPa": [38.0, 39.0], "universal_anisotropy_index": 0.16, "bulk_over_shear_modulus": 2.35, "young_moduli_along_x_y_z_GPa": [105, 105, 95.5], "linear_compressibilities_along_x_y_z_per_TPa": [2.94, 2.94, 5.34], "longitudinal_sound_speed_km_per_s": 6.3, "transverse_sound_speed_km_per_s": 3.28, "mean_sound_speed_km_per_s": 3.67, "debye_temperature_K": 452, "minimum_lattice_thermal_conductivity_W_per_m_K": 1.2}, "ground_state": {"method": "r²SCAN", "program": "dft", "energy_above_hull_meV_per_atom": 0, "magnetic_order": "none"}, "run_times": {"this_property": ["r²SCAN relaxation in a fixed cell for the elastic constants, 5 runs (28 atoms, 4×4×4 k-mesh): from 13 s (4 steps) to 31 s (6 steps) on 16 vCPUs (AMD EPYC), summing to 2.1 min."]}}